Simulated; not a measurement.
{"series": "Ti clusters on bare TiN(100)", "what_changes": "the number of atoms", "about": "These values are gathered from the members' own records, and the series may have further members that aren't given here. A pair of members is compared in the methods that have both. The methods disagree on it if two put it in opposite orders, each by more than any stated margin, and it's otherwise too close to tell if one is within that margin. Signs are counted likewise. A percentage is null where the mean size is within the margin. Agreement between methods doesn't show that they're right.", "quantities": [{"quantity": "binding of the last atom, against a lone adatom, in eV", "methods_and_checks": ["Slab DFT in our DFT code, on the lowest flat and heaped clusters that a search with learned potentials and DFT found. Each semilocal method relaxed those, and any hybrid's or VASP's values are single points. A positive binding is a gain. One that breaks or much stretches a bond of the slab counts as reacted, and is used only where no other was found, or where most clusters react. A cluster is heaped if an atom sits on top of others, or stands over 1.2 Å above one and clearly further from the slab, so an upright one counts. Any other is called flat, and can be tilted, puckered or even three-dimensional. Either may be a saddle. This method missed our own marks against measurements. In r²SCAN+rVV10, dimers' binding on metals had a median error of 47% (0.09 eV; always guessing the measured median gives 34%), too strong in 6 of 14, with the right sign in 10 of 11 changes over 0.1 eV. Lone atoms' binding, nearly all on metals, had a median error of 26% (0.53 eV; always guessing the measured median gives 15%), too strong in 21 of 26, with the right sign in 48 of 62 changes over 0.1 eV. Whether the flat cluster of six is the lower gave the observed wetting in 50 of 59 pairs, and wrongly said 'wets' in 9 and 'does not wet' in 0, while guessing that metals alone are wetted gets 50. No nitride, silica or passivated face was among these. The search can miss a form's lowest cluster, and the slab, its mesh or a sheet's cell can be too small. A search of twice the effort from another seed, on 25 random pairs whose surface mostly stays intact, ended over 0.1 eV lower for 8 of 129 structures and as much higher for 1 (by at most 1.2 eV, or 11% of that one's binding against free atoms). It found 6 forms that the first hadn't, and missed 3. With a denser mesh (and a metal one layer thicker) or a wider sheet, the binding per atom of 12 clusters of four against free atoms moved by at most 0.09 eV (2%). Heaped less flat moved by at most 0.11 eV (10% of its mean size), but for one case whose new search missed the lowest heap, by 2.0 eV."], "members": [{"member": "2 atoms", "r²SCAN+rVV10": 1.33, "RPBE": 1.44, "PBEsol": 1.61}, {"member": "3 atoms", "r²SCAN+rVV10": 1.32, "RPBE": 1.36, "PBEsol": 1.51}, {"member": "4 atoms", "note": "Its own record lists doubts.", "r²SCAN+rVV10": 2.32, "RPBE": 2.4, "PBEsol": 2.7}, {"member": "5 atoms", "note": "Its own record lists doubts.", "r²SCAN+rVV10": 1.31, "RPBE": 1.26, "PBEsol": 1.3}, {"member": "6 atoms", "note": "Its own record lists doubts.", "r²SCAN+rVV10": 1.96, "RPBE": 2.05, "PBEsol": 2.31}], "agreement": {"margin": 0.05, "all methods": {"on_each_member's_sign": {"agree": 5, "disagree": 0}, "on_each_pair's_order": {"agree": 7, "disagree": 0, "too_close_to_tell": 3}}, "RPBE against r²SCAN+rVV10": {"on_each_member's_sign": {"agree": 5, "disagree": 0}, "on_each_pair's_order": {"agree": 7, "disagree": 0, "too_close_to_tell": 3}, "mean_difference": 0.054, "mean_absolute_difference_as_percent_of_the_mean_size": 4.5, "mean_absolute_difference_in_changes_between_members_as_percent_of_their_mean_size": 13.9}, "PBEsol against r²SCAN+rVV10": {"on_each_member's_sign": {"agree": 5, "disagree": 0}, "on_each_pair's_order": {"agree": 7, "disagree": 0, "too_close_to_tell": 3}, "mean_difference": 0.238, "mean_absolute_difference_as_percent_of_the_mean_size": 14.7, "mean_absolute_difference_in_changes_between_members_as_percent_of_their_mean_size": 35.3}}}, {"quantity": "energy per atom over the bulk metal, in eV", "methods_and_checks": ["Slab DFT in our DFT code, on the lowest flat and heaped clusters that a search with learned potentials and DFT found. Each semilocal method relaxed those, and any hybrid's or VASP's values are single points. A positive binding is a gain. One that breaks or much stretches a bond of the slab counts as reacted, and is used only where no other was found, or where most clusters react. A cluster is heaped if an atom sits on top of others, or stands over 1.2 Å above one and clearly further from the slab, so an upright one counts. Any other is called flat, and can be tilted, puckered or even three-dimensional. Either may be a saddle. This method missed our own marks against measurements. In r²SCAN+rVV10, dimers' binding on metals had a median error of 47% (0.09 eV; always guessing the measured median gives 34%), too strong in 6 of 14, with the right sign in 10 of 11 changes over 0.1 eV. Lone atoms' binding, nearly all on metals, had a median error of 26% (0.53 eV; always guessing the measured median gives 15%), too strong in 21 of 26, with the right sign in 48 of 62 changes over 0.1 eV. Whether the flat cluster of six is the lower gave the observed wetting in 50 of 59 pairs, and wrongly said 'wets' in 9 and 'does not wet' in 0, while guessing that metals alone are wetted gets 50. No nitride, silica or passivated face was among these. The search can miss a form's lowest cluster, and the slab, its mesh or a sheet's cell can be too small. A search of twice the effort from another seed, on 25 random pairs whose surface mostly stays intact, ended over 0.1 eV lower for 8 of 129 structures and as much higher for 1 (by at most 1.2 eV, or 11% of that one's binding against free atoms). It found 6 forms that the first hadn't, and missed 3. With a denser mesh (and a metal one layer thicker) or a wider sheet, the binding per atom of 12 clusters of four against free atoms moved by at most 0.09 eV (2%). Heaped less flat moved by at most 0.11 eV (10% of its mean size), but for one case whose new search missed the lowest heap, by 2.0 eV."], "members": [{"member": "2 atoms", "r²SCAN+rVV10": 1.51, "RPBE": 1.63, "PBEsol": 1.58}, {"member": "3 atoms", "r²SCAN+rVV10": 1.29, "RPBE": 1.42, "PBEsol": 1.34}, {"member": "4 atoms", "note": "Its own record lists doubts.", "r²SCAN+rVV10": 0.93, "RPBE": 1.05, "PBEsol": 0.93}, {"member": "5 atoms", "note": "Its own record lists doubts.", "r²SCAN+rVV10": 0.92, "RPBE": 1.06, "PBEsol": 0.95}, {"member": "6 atoms", "note": "Its own record lists doubts.", "r²SCAN+rVV10": 0.8, "RPBE": 0.94, "PBEsol": 0.81}], "agreement": {"margin": 0.04, "all methods": {"on_each_member's_sign": {"agree": 5, "disagree": 0}, "on_each_pair's_order": {"agree": 9, "disagree": 0, "too_close_to_tell": 1}}, "RPBE against r²SCAN+rVV10": {"on_each_member's_sign": {"agree": 5, "disagree": 0}, "on_each_pair's_order": {"agree": 9, "disagree": 0, "too_close_to_tell": 1}, "mean_difference": 0.13, "mean_absolute_difference_as_percent_of_the_mean_size": 11.9, "mean_absolute_difference_in_changes_between_members_as_percent_of_their_mean_size": 3.4}, "PBEsol against r²SCAN+rVV10": {"on_each_member's_sign": {"agree": 5, "disagree": 0}, "on_each_pair's_order": {"agree": 9, "disagree": 0, "too_close_to_tell": 1}, "mean_difference": 0.032, "mean_absolute_difference_as_percent_of_the_mean_size": 2.9, "mean_absolute_difference_in_changes_between_members_as_percent_of_their_mean_size": 10.1}}}, {"quantity": "heaped less flat, for the whole cluster (positive if flat is lower), in eV", "methods_and_checks": ["Slab DFT in our DFT code, on the lowest flat and heaped clusters that a search with learned potentials and DFT found. Each semilocal method relaxed those, and any hybrid's or VASP's values are single points. A positive binding is a gain. One that breaks or much stretches a bond of the slab counts as reacted, and is used only where no other was found, or where most clusters react. A cluster is heaped if an atom sits on top of others, or stands over 1.2 Å above one and clearly further from the slab, so an upright one counts. Any other is called flat, and can be tilted, puckered or even three-dimensional. Either may be a saddle. This method missed our own marks against measurements. In r²SCAN+rVV10, dimers' binding on metals had a median error of 47% (0.09 eV; always guessing the measured median gives 34%), too strong in 6 of 14, with the right sign in 10 of 11 changes over 0.1 eV. Lone atoms' binding, nearly all on metals, had a median error of 26% (0.53 eV; always guessing the measured median gives 15%), too strong in 21 of 26, with the right sign in 48 of 62 changes over 0.1 eV. Whether the flat cluster of six is the lower gave the observed wetting in 50 of 59 pairs, and wrongly said 'wets' in 9 and 'does not wet' in 0, while guessing that metals alone are wetted gets 50. No nitride, silica or passivated face was among these. The search can miss a form's lowest cluster, and the slab, its mesh or a sheet's cell can be too small. A search of twice the effort from another seed, on 25 random pairs whose surface mostly stays intact, ended over 0.1 eV lower for 8 of 129 structures and as much higher for 1 (by at most 1.2 eV, or 11% of that one's binding against free atoms). It found 6 forms that the first hadn't, and missed 3. With a denser mesh (and a metal one layer thicker) or a wider sheet, the binding per atom of 12 clusters of four against free atoms moved by at most 0.09 eV (2%). Heaped less flat moved by at most 0.11 eV (10% of its mean size), but for one case whose new search missed the lowest heap, by 2.0 eV."], "members": [{"member": "4 atoms", "note": "Its own record lists doubts.", "r²SCAN+rVV10": 2.3, "RPBE": 2.02, "PBEsol": 2.69}, {"member": "5 atoms", "note": "Its own record lists doubts.", "r²SCAN+rVV10": 0.33, "RPBE": 0.13, "PBEsol": 0.14}, {"member": "6 atoms", "note": "Its own record lists doubts.", "r²SCAN+rVV10": 0.96, "RPBE": 0.89, "PBEsol": 1.08}], "agreement": {"margin": 0.05, "all methods": {"on_each_member's_sign": {"agree": 3, "disagree": 0}, "on_each_pair's_order": {"agree": 3, "disagree": 0}}, "RPBE against r²SCAN+rVV10": {"on_each_member's_sign": {"agree": 3, "disagree": 0}, "on_each_pair's_order": {"agree": 3, "disagree": 0}, "mean_difference": -0.183, "mean_absolute_difference_as_percent_of_the_mean_size": 15.3, "mean_absolute_difference_in_changes_between_members_as_percent_of_their_mean_size": 10.7}, "PBEsol against r²SCAN+rVV10": {"on_each_member's_sign": {"agree": 3, "disagree": 0}, "on_each_pair's_order": {"agree": 3, "disagree": 0}, "mean_difference": 0.107, "mean_absolute_difference_as_percent_of_the_mean_size": 19.5, "mean_absolute_difference_in_changes_between_members_as_percent_of_their_mean_size": 29.4}}}]}